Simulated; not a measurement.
{"reaction": "Ru(Me-amd)2(CO)2 + Al(CH3)2Cl → Ru(Me-amd)Cl(CO)2 + Al(Me-amd)(CH3)2", "what": "Exchange of ligands in the gas: Me-amd on Ru changes places with Cl on the Al of Al(CH3)2Cl.", "abbreviations": {"Me-amd": "N,N'-dimethylacetamidinate, C4H9N2"}, "about": "One reaction of two uncharged molecules in the gas. The first is a precursor for atomic layer or chemical vapour deposition, a fragment of one or the product of its earlier exchanges, and the other a co-reactant, etchant, by-product or radical that it may meet. Such reactions run where doses overlap, and are only analogues of those on a surface. The reaction was listed by rule, so the same pair may react faster in another way, and its molecules may never have been made. Each is taken as a monomer, though some, such as BH3 and many of Al's, dimerise. Formulas show which atoms are joined, and no multiple bonds.", "method": {"program": "PySCF 2.15.1, in Gaussian basis sets with density fitting. Elements beyond Kr have scalar-relativistic core potentials, and lighter ones no relativity.", "search": "The learned potential OrbMol-v2 searched each molecule's shapes, conformers and spins. It sought the path from random guesses with the bonds half made, and by drawing the free molecules together, and followed each saddle down on both sides. Isomers of one complex are taken to interconvert freely.", "structures": "The lowest few forms of each molecule and the lowest path's saddles were relaxed in ωB97X-D3(BJ), in def2-TZVP with def2-SVP on C and H. So were that path's intermediates, and the reactants' complex and the deepest one where the potential binds them by over 34 kJ/mol, in one whole spin. That functional also gave the harmonic vibrations (by finite differences), the dipoles, the Mayer bond orders and the Hirshfeld charges, whose free atoms are spherical, spin-restricted Hartree–Fock ones. A structure that is marked as repeated is ωB97X-V's instead, as are its vibrations.", "energies": "Single points on those structures in def2-TZVPD, with no counterpoise correction. ωB97M-V is the main method, and each molecule has the spin that is lowest in it. Open shells are unrestricted, and so is a singlet saddle, pair's complex or molecule with a partly filled d shell, where ωB97X-D3(BJ) finds that lower. Those states were tested for stability only in that functional, from which the others start. The d⁰ molecules of Cr, Ru and Os were tested too, unless a doubt says otherwise, but are taken as open shells only where all four functionals prefer that by 8 kJ/mol or more, since exact exchange favours it. Other singlet molecules are restricted and untested. r²SCAN has no exact exchange, and usually puts barriers too low. Spin–orbit coupling is left out, but for the levels of free O, OH and halogen atoms, which are from separate first-order PBE0 runs in our DFT code.", "thermal_terms": "Ideal gases at 1 bar, of rigid rotors with unscaled harmonic vibrations, each in one conformer. The entropy of modes under about 100 cm⁻¹ is damped by Grimme's formula. All the methods share these terms."}, "known_errors": ["Against measurements on small molecules, ωB97M-V missed three of our five marks. Its reaction enthalpies are off by 7 kJ/mol on average (8%) in 27 cases with no transition metal, which passed, and by 20 (24%) in 14 with one, which missed. Its 16 rates of abstraction are off threefold on average, which passed. Its 12 other rates are off twentyfold, and their changes between like cases by 106%, which missed. The worst are its only two of transition metals: Ti(NMe2)4 with NH3 is ten million times too slow, for no known reason, and Fe(CO)4 with H2, which changes spin, 20,000 times too fast. Its 20 activation energies are off by 7 kJ/mol (42%), which missed. In that order CCSD(T), which lacks that Ti case, is off by 6%, 16%, elevenfold, eightfold and 21%. Four more cases have no calculated rate. Nearly all the rates are of silanes and germanes, and none is of Mo, W, Ru, Rh or Ir, nor of an exchange between centres, a silylation, an addition to an oxo or a transfer of O.", "In 47 random cases with a rate, most of them small, a separate search from other random starts gave one over ten times higher in 1 (2%), by 300,000 times, and over ten times lower in 2.", "DFT refines only the potential's lowest saddle for a stage, unless that fails. "], "molecules": {"Ru(Me-amd)2(CO)2": {"spin": "singlet", "reacting_bonds": ["Ru–N 2.09 Å, order 0.52; summed over that group's 2 donor atoms, 1.02"], "charges_e": ["Ru +0.42"], "dipole_D": 4.55, "symmetry_number": 2}, "Al(CH3)2Cl": {"spin": "singlet", "reacting_bonds": ["Al–Cl 2.11 Å, order 1.14"], "charges_e": ["Al +0.58"], "dipole_D": 2.18, "symmetry_number": 2}, "Ru(Me-amd)Cl(CO)2": {"repeated": "So it was repeated in ωB97X-V, which gave any structure and vibrations here. ", "spin": "singlet", "reacting_bonds": ["Ru–Cl 2.33 Å, order 0.89"], "charges_e": ["Ru +0.43"], "dipole_D": 6.69, "symmetry_number": 1}, "Al(Me-amd)(CH3)2": {"spin": "singlet", "reacting_bonds": ["Al–N 1.94 Å, order 0.64; summed over that group's 2 donor atoms, 1.28"], "charges_e": ["Al +0.49"], "dipole_D": 4.05, "symmetry_number": 2}}, "reaction_enthalpy_at_298_K_kJ_mol": {"ωB97M-V": 10.4, "PW6B95-D3(BJ)": 4.2, "PBE0-D3(BJ)": 6.0, "r²SCAN-D4": 4.7, "range": "6.2 kJ/mol, of values near zero", "signs": "agree"}, "of_which_zero_point_kJ_mol": -0.2, "reaction_entropy_at_298_K_J_mol_K": 6.5, "ωB97M-V_reaction_free_energy_at_1_bar_kJ_mol": {"100 °C": 7.3, "200 °C": 5.5, "300 °C": 3.5, "400 °C": 1.4}, "paths": [{"whole_spin": "singlet", "tries": 324, "path": "The lowest found, which DFT didn't confirm whole, so it has no rate. A lower one may exist.", "stages": [{"saddle_between": "the reactants' complex and an intermediate with both the old and the new bonds, by descents on the potential, whose saddle is like this one", "imaginary_mode_cm-1": "96i", "enthalpy_over_the_free_reactants_at_298_K_kJ_mol": {"ωB97M-V": -90.9, "PW6B95-D3(BJ)": -87.4, "PBE0-D3(BJ)": -82.5, "r²SCAN-D4": -87.4, "range": "8.4 kJ/mol, 10% of their mean size", "signs": "agree"}, "of_which_zero_point_kJ_mol": 9.9, "entropy_at_298_K_J_mol_K": -232.2, "parting": ["Ru–N 2.09 Å, order 0.46; summed over that group's 2 donor atoms, 0.62", "Al–Cl 2.21 Å, order 0.84"], "forming": ["Ru–Cl 3.13 Å, order 0.18", "Al–N 1.95 Å, order 0.57"], "charge_on_the_first_reactants_atoms_e": 0.34, "structure_Å": "Ru 0.00 0.00 0.00; C -1.93 1.86 1.99; H -2.05 2.52 1.12; H -2.94 1.55 2.31; H -1.49 2.47 2.81; N -1.09 0.75 1.63; C -0.86 -0.32 2.37; C -1.52 -0.66 3.67; H -0.78 -1.00 4.41; H -2.23 -1.49 3.52; H -2.07 0.20 4.08; N 0.03 -1.10 1.77; C 0.36 -2.44 2.19; H -0.48 -3.14 2.05; H 1.20 -2.81 1.58; H 0.68 -2.47 3.25; C -3.84 0.41 -0.56; H -3.93 1.28 0.11; H -4.63 0.46 -1.32; H -4.04 -0.49 0.05; N -2.50 0.28 -1.12; C -1.87 1.41 -1.57; C -2.62 2.55 -2.20; H -2.24 3.53 -1.87; H -2.50 2.49 -3.30; H -3.69 2.49 -1.98; N -0.58 1.40 -1.44; C 0.29 2.39 -2.04; H -0.17 2.88 -2.92; H 0.56 3.17 -1.31; H 1.21 1.90 -2.37; C 1.49 0.89 0.48; O 2.42 1.48 0.81; C 1.03 -1.08 -1.18; O 1.71 -1.73 -1.82; Al -2.29 -1.35 -2.17; C -1.05 -1.04 -3.66; H -0.58 -1.99 -3.98; H -0.23 -0.33 -3.49; H -1.62 -0.67 -4.53; C -4.08 -1.98 -2.67; H -3.99 -2.89 -3.29; H -4.64 -1.25 -3.29; H -4.72 -2.25 -1.82; Cl -1.48 -2.68 -0.61"}, {"no_saddle_in_DFT": "The potential has one between an intermediate with both the old and the new bonds and the products' complex. Its run crashed, or ran out of time or memory."}], "lowest_complexes_found": [{"what": "the products' complex", "enthalpy_over_the_free_reactants_at_298_K_kJ_mol": {"ωB97M-V": -142.1, "PW6B95-D3(BJ)": -127.5, "PBE0-D3(BJ)": -122.9, "r²SCAN-D4": -120.1, "range": "22.0 kJ/mol, 17% of their mean size", "signs": "agree"}, "entropy_at_298_K_J_mol_K": -247.4, "parting": ["Ru–N 2.16 Å, order 0.39", "Al–Cl 4.13 Å, order 0.00"], "forming": ["Ru–Cl 2.38 Å, order 0.92", "Al–N 1.89 Å, order 0.75; summed over that group's 2 donor atoms, 0.80"], "other_bonds_between_the_two": ["N–Al 1.99 Å, order 0.51"], "charge_on_the_first_reactants_atoms_e": 0.42}, {"what": "an intermediate with both the old and the new bonds", "enthalpy_over_the_free_reactants_at_298_K_kJ_mol": {"ωB97M-V": -141.9, "PW6B95-D3(BJ)": -133.0, "PBE0-D3(BJ)": -131.2, "r²SCAN-D4": -130.3, "range": "11.6 kJ/mol, 9% of their mean size", "signs": "agree"}, "entropy_at_298_K_J_mol_K": -228.5, "parting": ["Ru–N 2.13 Å, order 0.42", "Al–Cl 2.26 Å, order 0.66"], "forming": ["Ru–Cl 2.49 Å, order 0.52", "Al–N 1.92 Å, order 0.71"], "charge_on_the_first_reactants_atoms_e": 0.21}, {"what": "the reactants' complex", "enthalpy_over_the_free_reactants_at_298_K_kJ_mol": {"ωB97M-V": -129.8, "PW6B95-D3(BJ)": -122.5, "PBE0-D3(BJ)": -118.1, "r²SCAN-D4": -115.7, "range": "14.1 kJ/mol, 12% of their mean size", "signs": "agree"}, "entropy_at_298_K_J_mol_K": -221.7, "parting": ["Ru–N 2.08 Å, order 0.46; summed over that group's 2 donor atoms, 0.82", "Al–Cl 2.19 Å, order 0.95"], "forming": ["Ru–Cl 4.01 Å, order 0.00", "Al–N 2.00 Å, order 0.49"], "charge_on_the_first_reactants_atoms_e": 0.37}]}], "run_times": ["search over shapes, conformers and spins, with the learned potential OrbMol-v2 (35 atoms): 506 s on 16 vCPUs (AMD EPYC).", "ωB97X-D3(BJ) relaxations and vibrations, and single points in four functionals, in PySCF (35 atoms): 7,007 s on 32 vCPUs (AMD EPYC).", "search over shapes, conformers and spins, with the learned potential OrbMol-v2, 3 runs (10 to 24 atoms): 28 to 116 s each on 4 vCPUs (AMD EPYC).", "ωB97X-D3(BJ) relaxations and vibrations, and single points in four functionals, in PySCF (10 atoms): 141 s on 4 vCPUs (AMD EPYC).", "ωB97X-D3(BJ) relaxations and vibrations, and single points in four functionals, in PySCF (21 atoms): 5,873 s on 16 vCPUs (AMD EPYC).", "ωB97X-D3(BJ) relaxations and vibrations, and single points in four functionals, in PySCF (24 atoms): 1,838 s on 8 vCPUs (AMD EPYC).", "search for a reaction's path, with the learned potential OrbMol-v2, 2 runs (45 atoms): 3,262 to 4,956 s each on 16 vCPUs (AMD EPYC, Intel Xeon).", "ωB97X-D3(BJ) saddle search and vibrations, and single points in four functionals, in PySCF (45 atoms): 21,253 s on 32 vCPUs (Intel Xeon).", "a saddle search in PySCF, with no result as it passed its time limit: 60,004 s on 32 vCPUs (Intel Xeon).", "a saddle search in PySCF, with no result as it passed its time limit: 60,004 s on 60 vCPUs (AMD EPYC).", "ωB97X-D3(BJ) relaxation of a complex, its vibrations, and single points in four functionals, in PySCF, 3 runs (45 atoms): 19,369 to 26,406 s each on 32 vCPUs (AMD EPYC, Intel Xeon).", "search for a reaction's path, with the learned potential OrbMol-v2 (45 atoms): 5,496 s on 32 vCPUs (AMD EPYC).", "ωB97X-V relaxations and vibrations, and single points in four functionals, in PySCF (21 atoms): 3,199 s on 32 vCPUs (AMD EPYC)."]}